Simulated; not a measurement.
{"material": "Pa-3 PtAs₂(100) on Imma Zn₂SnO₄(001) [spinel (100)]", "family": "junctions of semiconductors and insulators", "design": {"substrate": "Zn2SnO4", "film": "PtAs2", "fit": 1}, "method": "One abrupt interface between two stoichiometric slabs in vacuum, at 0 K, with the film strained to the substrate. Indices are on the axes of each space group's standard setting. Each crystal was relaxed beforehand in r²SCAN+rVV10 in VASP. The learned potential PET-MAD ranked its faces and endings, and with D3 chose the arrangement, and but for magnetic metals and some other magnets set the film's thinning and inner displacements and each slab's far face, which DFT holds as they are. r²SCAN+rVV10 in our DFT code (PAW, 480 eV, dipole correction) relaxed up to 6 Å on each side of the interface, and the same atoms of each slab alone, for up to three pairs of endings. The values are those of the pair with the highest work of separation less the cost of its two cuts, which is the potential's less what the bare slabs gain in DFT. Band edges are those of the unstrained bulk crystals in HSE06, plus any spin–orbit shift, lined up by the atoms' potentials in each slab's middle, and followed to the interface along any field there. The spin–orbit shifts of Zn₂SnO₄ and PtAs₂ are from r²SCAN in VASP.", "check_against_measurements": {"summary": "The valence offsets were compared with published measurements on 103 pairs, whatever face was measured, and the conduction offsets on 40, many of them derived from measured gaps. They were 0.91 and 0.93 eV off (root mean square). Half of the valence offsets were within 0.38 eV, but 19 missed by over 1 eV, and the worst by 3.9 eV. Sorted afterwards, those with a face that is said to be made neutral by a partly filled plane, or with a warning of a field, did no better than predicting no change, and those with a gap of over 6 eV were about 1.2 eV off. The work and the dipole are unchecked. About a fifth of the library was added after this comparison: most of its magnets, ordered alloys and semimetals, every crystal of over 24 atoms, and those with Pr, Nd or a noble gas.", "properties": {"valence offset": {"bar": "missed, with a mean error in a change of 0.92 eV, against a bar of 0.35 and 1.76 for predicting no change", "least_change_taken_as_resolved": "0.95 eV"}, "conduction offset": {"bar": "missed, with a mean error in a change of 0.70 eV, against a bar of 0.35 and 1.42 for predicting no change", "least_change_taken_as_resolved": "0.95 eV"}}}, "known_limit": "Our DFT code often warns that a k-mesh, which is shifted off Γ, lacks the crystal's symmetry. For 107 bulk crystals with that warning, the HSE06 gaps were within 0.1 eV of VASP's. Its effect on the slabs is untested.", "warnings": ["Zn₂SnO₄ is a small ordered cell, which stands for a crystal whose mixed atoms are usually disordered. Its gap and band edges may differ from a random one's by a few tenths of an eV.", "Nothing tests how far the two crystals would react in time, or whether this interface could be grown. Other faces, endings or oxygen contents can give very different values."], "caution": "Some of these results are doubtful; see the notes after them.", "substrate": {"formula": "Zn2SnO4", "space_group": "Imma", "lattice_lengths_A": [5.984, 6.236, 8.66], "face": "(001)", "cells_in_the_ending": 1, "outer_planes_before_relaxing": "Zn, Zn₂O₄ at 0.9 Å, Zn at 1.9 Å", "on_the_relaxed_bare_face": "each element's outermost atom lies at a depth of 0.0 Å for O, 0.3 Å for Zn and 2.9 Å for Sn", "hse06_gap_eV": 2.82, "r2scan_rvv10_gap_without_spin_orbit_coupling_eV": 1.53, "spin_orbit_coupling_included": true, "bare_ionisation_energy_eV": 6.52, "bare_electron_affinity_eV": 3.7}, "film": {"formula": "PtAs2", "space_group": "Pa-3", "lattice_lengths_A": [5.996, 5.996, 5.996], "face": "(100)", "cells_in_the_ending": 1, "outer_planes_before_relaxing": "As₂, Pt₂ at 0.7 Å, As₂ at 1.4 Å, As₂ at 3.0 Å", "on_the_relaxed_bare_face": "each element's outermost atom lies at a depth of 0.0 Å for As and 0.8 Å for Pt", "note": "The lattice lengths are the unstrained crystal's, and the bare levels the strained film's.", "hse06_gap_eV": 0.64, "r2scan_rvv10_gap_without_spin_orbit_coupling_eV": 0.44, "spin_orbit_coupling_included": true, "bare_ionisation_energy_eV": 5.46, "bare_electron_affinity_eV": 4.82}, "fit": "1 cell of PtAs₂(100) on 1 of Zn₂SnO₄(001), with [001] along [100], in 37.3 Å² and 132 atoms; the film is strained by +4.0% and −0.2% in the plane and −0.7% along its normal", "values": {"valence_offset_eV": 2.29, "conduction_offset_eV": 0.11, "work_of_separation_J_per_m2": 1.19, "shortest_distance_across_A": 1.82, "interface_dipole_eV": 1.23, "alignment": "between types I and II, as the two conduction edges are nearly level"}, "standard_errors": {}, "definitions": {"valence_offset_eV": "The film's valence edge less the substrate's.", "conduction_offset_eV": "The film's conduction edge less the substrate's.", "work_of_separation_J_per_m2": "The energy to part the interface into two relaxed slabs, with the film still strained.", "shortest_distance_across_A": "The shortest distance between an atom of the substrate and one of the film.", "interface_dipole_eV": "How far joining raises the film's levels against the substrate's, from where a common vacuum level puts them."}, "search": ["the learned potential PET-MAD, with D3's dispersion, relaxed 32 placings of 2 pairs of endings, and has a work of separation of 1.31 J/m² for this one", "Zn₂SnO₄ ends, before relaxing and in one cell of its face, in Zn, Zn₂O₄ at 0.9 Å, Zn at 1.9 Å", "PtAs₂ ends, before relaxing and in one cell of its face, in As₂, Pt₂ at 0.7 Å, As₂ at 1.4 Å, As₂ at 3.0 Å", "Zn₂SnO₄'s indices are on its ordered cell's axes, and its (001) is the (100) face of its parent spinel"], "other_endings": ["in the same DFT with Zn₂SnO₄ ending in Sn₂O₄, Zn at 1.2 Å, Zn₂O₄ at 2.2 Å, which ranks 0.27 J/m² behind: valence offset +1.36 eV, conduction offset −0.81 eV, dipole +0.05 eV and work of separation 0.92 J/m², with a bare ionisation energy of 6.77 eV for Zn₂SnO₄ and As–O nearest across (its joined cell's furthest atom, of O, moved 0.35 Å; less sure, for a field in a slab, next to no gap in the joined cell and states deep in a bare slab's gap)"], "bonding": "shortest distance across 1.82 Å (As–O, the film's atom first); contacts within 1.17 times their covalent radii and 0.7 Å of both atoms' shortest: As–O 2.7 per nm² at 1.82 Å, Pt–Zn 2.7 per nm² at 2.44 Å, As–Zn 2.7 per nm² at 2.71 Å", "structure": {"cell_A": [[5.984, 0.0, 0.0], [0.0, 6.236, 0.0], [0.0, 0.0, 61.44]], "symbols": "O O Sn Sn O O Zn O O Zn Zn O O Zn O O Sn Sn O O Zn O O Zn Zn O O Zn O O Sn Sn O O Zn O O Zn Zn O O Zn O O Sn Sn O O Zn O O Zn Zn O O Zn O O Sn Sn O O Zn O O Zn Zn O O Zn O O Sn Sn O O Zn O O Zn Zn O O Zn As As Pt Pt As As As As Pt Pt As As As As Pt Pt As As As As Pt Pt As As As As Pt Pt As As As As Pt Pt As As As As Pt Pt As As As As Pt Pt As As", "substrate_atoms": 84, "positions_from_the_learned_potential_A": [[4.64, 4.68, 6.62], [1.34, 4.68, 6.63], [5.98, 6.23, 6.83], [5.98, 3.12, 6.83], [1.32, 1.56, 6.69], [4.66, 1.56, 6.69], [2.99, 4.67, 7.8], [5.98, 0.1, 8.84], [5.98, 3.01, 8.84], [1.52, 1.56, 8.83], [4.45, 1.56, 8.83], [2.99, 3.03, 8.96], [2.99, 0.08, 8.96], [5.98, 4.68, 9.87], [1.6, 1.56, 11.0], [4.38, 1.56, 11.0], [2.99, 3.12, 11.01], [2.99, 6.24, 11.01], [4.38, 4.68, 11.05], [1.6, 4.68, 11.05], [0.0, 1.56, 12.23], [2.99, 3.22, 13.05], [2.99, 6.13, 13.05], [4.49, 4.68, 13.17], [1.5, 4.68, 13.17], [0.0, 6.13, 13.3], [0.0, 3.22, 13.3], [2.99, 1.56, 14.12], [4.59, 4.68, 15.33], [1.4, 4.68, 15.33], [0.0, 0.0, 15.34], [0.0, 3.12, 15.34], [1.4, 1.56, 15.34], [4.59, 1.56, 15.34], [2.99, 4.68, 16.56], [0.0, 0.11, 17.38], [0.0, 3.01, 17.38], [1.5, 1.56, 17.5], [4.49, 1.56, 17.5], [2.99, 3.01, 17.63], [2.99, 0.11, 17.63], [0.0, 4.68, 18.45], [1.59, 1.56, 19.66], [4.39, 1.56, 19.66], [2.99, 3.12, 19.67], [2.99, 0.0, 19.67], [4.39, 4.68, 19.67], [1.59, 4.68, 19.67], [0.0, 1.56, 20.89], [2.99, 3.22, 21.71], [2.99, 6.13, 21.71], [4.49, 4.68, 21.83], [1.5, 4.68, 21.83], [0.0, 6.13, 21.96], [0.0, 3.22, 21.96], [2.99, 1.56, 22.78], [4.59, 4.68, 23.99], [1.4, 4.68, 23.99], [0.0, 0.0, 24.0], [0.0, 3.12, 24.0], [1.4, 1.56, 24.0], [4.59, 1.56, 24.0], [2.99, 4.68, 25.22], [0.0, 0.11, 26.04], [0.0, 3.01, 26.04], [1.48, 1.56, 26.16], [4.5, 1.56, 26.15], [2.98, 3.0, 26.27], [2.99, 0.11, 26.27], [0.01, 4.68, 27.1], [1.58, 1.55, 28.38], [4.4, 1.56, 28.34], [2.98, 3.13, 28.29], [3.0, 0.0, 28.29], [4.41, 4.67, 28.33], [1.59, 4.69, 28.35], [5.95, 1.33, 29.65], [2.98, 3.31, 30.29], [3.08, 6.19, 30.32], [4.59, 4.68, 30.5], [1.56, 4.79, 30.61], [0.04, 5.95, 30.74], [5.81, 2.94, 30.96], [2.83, 1.6, 31.25], [2.9, 1.33, 54.82], [5.89, 6.11, 54.82], [2.1, 5.35, 54.09], [5.1, 2.09, 54.09], [1.43, 2.92, 53.67], [4.41, 4.52, 53.67], [4.38, 1.41, 51.88], [1.38, 6.03, 51.87], [5.06, 5.27, 51.27], [2.07, 2.17, 51.27], [5.77, 2.92, 50.59], [2.78, 4.52, 50.59], [2.77, 1.43, 48.98], [5.75, 6.01, 48.97], [2.08, 5.27, 48.29], [5.07, 2.15, 48.29], [1.39, 2.88, 47.6], [4.39, 4.53, 47.6], [4.4, 1.41, 46.0], [1.39, 6.0, 46.0], [5.08, 5.27, 45.31], [2.08, 2.15, 45.31], [5.75, 2.89, 44.63], [2.77, 4.54, 44.62], [2.77, 1.43, 43.02], [5.75, 6.01, 43.02], [2.08, 5.27, 42.33], [5.07, 2.15, 42.34], [1.39, 2.88, 41.65], [4.39, 4.53, 41.65], [4.4, 1.41, 40.04], [1.39, 6.0, 40.04], [5.08, 5.27, 39.36], [2.08, 2.15, 39.36], [5.75, 2.89, 38.67], [2.77, 4.54, 38.67], [2.77, 1.43, 37.07], [5.77, 6.04, 37.06], [2.08, 5.3, 36.4], [5.08, 2.16, 36.36], [1.39, 2.92, 35.77], [4.39, 4.54, 35.72], [4.41, 1.36, 33.97], [1.41, 6.03, 34.07], [5.1, 5.22, 33.47], [2.13, 2.15, 33.53], [5.93, 2.95, 32.77], [2.81, 4.47, 32.88]], "relaxed_positions_A": [[4.64, 4.68, 6.62], [1.34, 4.68, 6.63], [5.98, 6.23, 6.83], [5.98, 3.12, 6.83], [1.32, 1.56, 6.69], [4.66, 1.56, 6.69], [2.99, 4.67, 7.8], [5.98, 0.1, 8.84], [5.98, 3.01, 8.84], [1.52, 1.56, 8.83], [4.45, 1.56, 8.83], [2.99, 3.03, 8.96], [2.99, 0.08, 8.96], [5.98, 4.68, 9.87], [1.6, 1.56, 11.0], [4.38, 1.56, 11.0], [2.99, 3.12, 11.01], [2.99, 6.24, 11.01], [4.38, 4.68, 11.05], [1.6, 4.68, 11.05], [0.0, 1.56, 12.23], [2.99, 3.22, 13.05], [2.99, 6.13, 13.05], [4.49, 4.68, 13.17], [1.5, 4.68, 13.17], [0.0, 6.13, 13.3], [0.0, 3.22, 13.3], [2.99, 1.56, 14.12], [4.59, 4.68, 15.33], [1.4, 4.68, 15.33], [0.0, 0.0, 15.34], [0.0, 3.12, 15.34], [1.4, 1.56, 15.34], [4.59, 1.56, 15.34], [2.99, 4.68, 16.56], [0.0, 0.11, 17.38], [0.0, 3.01, 17.38], [1.5, 1.56, 17.5], [4.49, 1.56, 17.5], [2.99, 3.01, 17.63], [2.99, 0.11, 17.63], [0.0, 4.68, 18.45], [1.59, 1.56, 19.66], [4.39, 1.56, 19.66], [2.99, 3.12, 19.67], [2.99, 0.0, 19.67], [4.39, 4.68, 19.67], [1.59, 4.68, 19.67], [0.0, 1.56, 20.89], [2.99, 3.22, 21.71], [2.99, 6.13, 21.71], [4.49, 4.68, 21.83], [1.5, 4.68, 21.83], [0.0, 6.13, 21.96], [0.0, 3.22, 21.96], [2.99, 1.56, 22.78], [4.59, 4.68, 23.99], [1.4, 4.68, 23.99], [0.0, 0.0, 24.0], [0.0, 3.12, 24.0], [1.4, 1.56, 24.0], [4.59, 1.56, 24.0], [2.99, 4.68, 25.22], [-0.0, 0.11, 26.03], [0.0, 3.01, 26.03], [1.48, 1.55, 26.16], [4.5, 1.57, 26.16], [2.98, 3.0, 26.27], [3.0, 0.12, 26.27], [0.0, 4.68, 27.11], [1.57, 1.55, 28.36], [4.4, 1.57, 28.33], [2.97, 3.13, 28.28], [3.0, -0.0, 28.29], [4.4, 4.66, 28.33], [1.59, 4.7, 28.32], [5.94, 1.33, 29.65], [2.93, 3.3, 30.28], [3.09, 6.18, 30.31], [4.58, 4.64, 30.5], [1.58, 4.8, 30.61], [0.04, 5.91, 30.69], [5.74, 2.91, 31.02], [2.86, 1.58, 31.27], [2.87, 1.36, 54.88], [5.85, 6.14, 54.88], [2.07, 5.38, 54.15], [5.07, 2.12, 54.16], [1.39, 2.95, 53.74], [4.38, 4.55, 53.73], [4.34, 1.44, 51.94], [1.35, 6.06, 51.94], [5.03, 5.3, 51.33], [2.04, 2.21, 51.33], [5.73, 2.95, 50.66], [2.74, 4.55, 50.65], [2.73, 1.46, 49.05], [5.71, 6.04, 49.04], [2.05, 5.3, 48.36], [5.04, 2.18, 48.36], [1.36, 2.91, 47.67], [4.36, 4.56, 47.67], [4.36, 1.44, 46.06], [1.36, 6.03, 46.06], [5.04, 5.3, 45.38], [2.05, 2.18, 45.38], [5.72, 2.92, 44.69], [2.73, 4.57, 44.69], [2.73, 1.46, 43.09], [5.71, 6.04, 43.08], [2.05, 5.3, 42.4], [5.04, 2.18, 42.4], [1.36, 2.91, 41.71], [4.36, 4.56, 41.71], [4.36, 1.44, 40.11], [1.36, 6.03, 40.11], [5.04, 5.3, 39.42], [2.05, 2.18, 39.42], [5.72, 2.92, 38.74], [2.73, 4.57, 38.73], [2.75, 1.45, 37.13], [5.75, 6.06, 37.11], [2.05, 5.32, 36.46], [5.06, 2.19, 36.42], [1.38, 2.94, 35.8], [4.35, 4.55, 35.79], [4.46, 1.37, 34.06], [1.46, 6.02, 34.1], [5.16, 5.22, 33.55], [2.18, 2.13, 33.55], [5.97, 2.92, 32.82], [2.91, 4.44, 32.94]], "largest_force_eV_per_A": 0.07}, "notes_on_the_results": {"warnings": ["The slab of PtAs₂ carries a field, by which its levels are put 0.13 eV higher at the interface than in its middle. The values are less sure for that.", "Alone, the slab of PtAs₂ has states deep in its gap, as a face that isn't fully reconstructed does. Its bare levels, the dipole and the work may therefore be far from a real surface's, and so may the line-up where the crystals hardly bond.", "The joined cell has next to no gap in r²SCAN, so the offsets depend on how the states there are filled.", "Alone, the slab of Zn₂SnO₄ has rearranged, moving an atom of Zn by 2.3 Å. Its bare levels are that slab's, and the work is measured against it.", "The comparison with measurements had no search of the whole zone, and took every spin–orbit shift from r²SCAN, so it doesn't test how the edges of PtAs₂ are found here."]}, "run_times": ["structure search with the learned potential PET-MAD and D3 (132 atoms): 430 s on 16 vCPUs (AMD EPYC).", "r²SCAN+rVV10 potentials and edges of a bulk crystal in our DFT code, 2 runs (12 to 14 atoms): 6 to 10 s each on 16 vCPUs (AMD EPYC).", "HSE06 band edges of a bulk crystal in our DFT code, 2 runs (12 to 14 atoms): 10 to 15 s each on 16 vCPUs (AMD EPYC).", "r²SCAN+rVV10 relaxation of a slab in our DFT code, 5 runs (48 to 132 atoms): 91 to 853 s each on 16 vCPUs (AMD EPYC).", "r²SCAN+rVV10 single point of a slab in our DFT code, 5 runs (48 to 132 atoms): 37 to 332 s each on 16 vCPUs (AMD EPYC, Intel Xeon).", "HSE06 band edges of Zn₂SnO₄, at listed points and over the zone, in our DFT code (14 atoms): 13 s on 16 vCPUs (Intel Xeon).", "HSE06 band edges of PtAs₂, at listed points and over the zone, in our DFT code (12 atoms): 17 s on 16 vCPUs (AMD EPYC)."]}